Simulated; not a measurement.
{"film": "amorphous In–Ga–Zn oxide (In:Ga:Zn = 10:1:1)", "defect": "one added O", "series": "Added O atoms in amorphous In–Ga–Zn oxide (In:Ga:Zn = 10:1:1), from site to site", "method": "Plane-wave PAW DFT in our DFT code, at the one k-point (¼, ¼, ¼) and at the film's own fixed lattice. r²SCAN found the structures, with the middle of a smooth cutoff at 330 eV in the searches and then at 540 eV. HSE06, DD-PBE0 and HISS are single points at those structures, at 510 eV. DD-PBE0 has 1/ε∞ = 0.25 of exact exchange, by the film's calculated ε∞, and HISS is a double range-separated hybrid. An even number of electrons was relaxed without spin, and then tested for a lower magnetic state in r²SCAN, but in the hybrids only at a peroxide's saddles with a narrow gap. \"HSE06, relaxed\" is no single point, but has each structure converged again in HSE06. At each charge DFT relaxed starting structures about the site. Where a first round of those gave a form of the wanted sort, with an even number of electrons, a learned potential proposed more. The lowest form of that sort was taken, which needn't be the lowest in the cell. Where hops were searched, it then settled, step by step, into any lower minimum that it reaches with its charge kept, either over less than 0.2 eV or, if that minimum is no hop away, by a way no higher than its lowest hop. The film wasn't annealed about it. At −2 the added O is an oxide ion like the rest, and is taken to be the one that is left over when all O are matched to the perfect film's sites by the least movement. At 0 two O are bonded, as a peroxide. The first starts lay within about 3.5 Å of the chosen O, and were followed wherever they relaxed to. The charge −1, which has one hole within 4.2 Å of the added O, was searched from their forms. A single hole counts as trapped if two atoms have at least 0.45 of its spin in r²SCAN, by Hirshfeld's moments. r²SCAN tends to spread a hole, and to distort the film too little about it. It may find none where a hybrid would, and the hybrids' single points may bind one too weakly. That, or a missed form, would make the correlation energy U too low. So a hole was also relaxed in HSE06 directly, with the metals pushed back from one O near the defect, and the spin set there. It began from r²SCAN's lowest minimum, or from the form with no hole, and r²SCAN's starts may include its result. In \"HSE06, relaxed\", levels and comparisons between sites take the lower of the two forms, unless that hole went over 4.2 Å away. Where it's over 0.1 eV the lower, those comparisons leave out the other methods' values that involve this charge, as a film's means always do. They leave out those values in every method where HSE06's hole didn't stay at the defect, and r²SCAN's lies over 0.2 eV above one that spread or went elsewhere. A hop moves the defect by over 1.5 Å, or changes which anions are bonded to each other. It keeps its charge all the way, and in r²SCAN has a barrier back of at least 0.15 eV. Ways on which the charge leaves for a band weren't aimed at, and don't count. An oxide ion often moves by pushing on the next, so any O within 3 Å of it may make that move. But where the spare's own place moves no more than 1.5 Å, it's called a rearrangement, and isn't ranked among the ion's hops. A peroxide's paths were searched without spin, so a lower one on which its two holes part would be missed. A hop's barrier is r²SCAN's highest saddle over the start, with no zero-point energy or correction for images. Where it has several, those within 0.1 eV of that one were tested too, and some lower ones, as where its prefactor is large. So was every saddle at which a peroxide's bond is over 1.6 Å long, or shared with a third O, as the hybrids raise those. Its rate adds the waiting time over any of them that lengthens the wait by a quarter or more in some method. An untested one may still be the slowest. A rate is along that one way, and counts no time in any minimum but the start. A hop's end may fall further. A single hop may be undone, so these aren't the activation energies of diffusion. Climbing-image nudged elastic bands (NEBs) ran towards the likeliest neighbouring minima. A saddle was sought at each hump, and any that converged was relaxed down both sides, until saddles, or NEBs with no hump, joined the two ends, or a few rounds had run. The lowest hops found are given, with each sort of end in turn. Rates are from harmonic transition-state theory with quantum modes and no thermal expansion, times Skodje and Truhlar's tunnelling factor for a parabolic barrier. A prefactor is one saddle's rate divided by exp(−barrier/kT), so it includes the zero-point energy, which the barrier leaves out. Every method's rate has r²SCAN's prefactor, in which any other mode within 15 cm⁻¹ of zero counts as 15. The modes are the whole cell's, at the lower cutoff. Structures and charges are r²SCAN's. A way that was still unjoined after a few rounds of NEBs was dropped, unless those put it under every joined hop, in which case more were run. In, Ga and Zn count as bonded to O, F or N within 2.65, 2.35 and 2.5 Å, and to Cl within 0.35 more. Two anions are bonded within 2.1 Å, or 2.3 with Cl. A metal's count of O leaves out an added O₂. Its bond to O is broken or made if it passes that length by 0.15 Å on both sides.", "film's_making": "The film is modelled by 7 cubic, periodic and stoichiometric cells of 177 atoms, with no surface and no hydrogen of their own. A learned potential cooled each from a melt, at 30 K/ps from 1,900 to 700 K, at no pressure. Most compositions were cooled more slowly, but those like this one then tend to crystallise. 1 more of this film's cells was dropped for beginning to crystallise. r²SCAN relaxed the cells to zero pressure, though a cube keeps a shear stress of about 1 GPa, and aged them: it put a vacancy (neutral, and +2) or a proton at each O, or a hydride beside each metal atom, relaxed, undid that and relaxed again, and kept any form that was over 0.04 eV lower with no O–O or metal–metal bond. A wider search can still find lower ones. A sputtered or ALD film isn't made so, and its structure may differ.", "known_errors": "At 14 sites of seven such defects in two compositions, r²SCAN's search was repeated with about twice the starts and paths. Two, of F and Cl in an O's place, found lower starts and hadn't ended. Of the others' 14 lowest barriers, eight stayed within 0.05 eV, and six fell, by 3 to 23%, so a lower hop is often missed. Converged again in cells four times as large, in r²SCAN at the lower cutoff, 13 barriers moved by 0.06 eV (root mean square; 4% of their mean), and one of them by about 20%. Another, which moves 26 atoms, didn't converge there. At the same structures, 94 r²SCAN barriers, none of them O₂'s, differed in VASP by 0.05 eV (root mean square; 4% of their mean), and the oxide ion's by 9%. Against the RPA at the same structures, 131 barriers of F, Cl, N₂ and the oxide ion differed by 8% in r²SCAN, 4% in HSE06, 5% in DD-PBE0 and 14% in HISS (root mean squares, over their mean of 1.3 eV). But 31 of a peroxide were on average 5% under the RPA's in r²SCAN, and 28% over it in HSE06, 33% in DD-PBE0 and 55% in HISS. These defects' prefactors weren't tested, and nor was the harmonic approximation.", "lab_check": "We know of no measured barrier or rate that is surely this defect's, so these values are unchecked.", "cell": {"atoms": "In60 Ga6 Zn6 O105", "side_Å": 13.43, "film's_density_g/cm³": 6.57}, "site": "cell 7, site 153, an O that was chosen at random, apart from its cell's others, though its defect then led to a lower form of the cell", "charges": [{"charge": "−2", "start": {"it_is": "an oxide ion", "its_anions": [{"atom": "O", "its_metals_(and_how_many_O_each_has)": "Ga at 1.81 Å (4 O), In at 2.12 Å (6 O), In at 2.13 Å (6 O)", "Bader_charge_e": -1.31}]}, "search": "47 relaxations at neighbouring places, 41 NEBs and 46 saddles, some of which may be the same", "hops": [{"hop": "the spare oxide ion moves on", "the_spare's_place_moves,_whichever_O_takes_it,_by_Å": 3.47, "saddles_on_the_way": 1, "film's_change": {"furthest_move": "O by 1.94 Å", "move_over_0.5_Å": "3 O, 1 Ga and 1 In", "bonds_broken": "4 In–O", "bonds_made": "3 In–O and 1 Ga–O"}, "saddle": {"its_unstable_mode_moves_most": "O", "moving_O's_metals": "Ga at 1.84 Å (5 O), In at 2.19 Å (6 O), In at 2.29 Å (7 O)", "atoms_within_3.5_Å_of_the_moving_O_xyz": "O 0.00 0.00 0.00; Ga -1.47 0.47 1.01; In 0.10 -0.15 -2.18; In 2.15 -0.24 0.73; O 1.88 -0.92 -1.36; O -1.63 2.08 -0.08; In 0.60 2.68 -0.35; O -1.61 -1.16 2.02; O 1.91 1.81 1.15; O 1.00 -0.51 2.81; O 0.39 1.96 -2.38; O -2.04 0.60 -2.29; O 2.07 -2.37 0.95; In 0.15 -2.33 2.32; O -1.08 1.68 2.65; O -3.38 -0.07 0.54", "imaginary_wavenumber_cm⁻¹": 58}, "end": {"it_is": "an oxide ion", "its_anions": [{"atom": "O", "its_metals_(and_how_many_O_each_has)": "Zn at 1.92 Å (5 O), Ga at 1.95 Å (5 O), In at 2.27 Å (6 O), In at 2.32 Å (6 O)", "Bader_charge_e": -1.33}]}, "end_over_the_start_eV": {"r²SCAN": 0.99, "HSE06": 1.0, "DD-PBE0": 1.0, "HISS": 1.07, "HSE06, relaxed": 1.01}, "barrier_eV": {"r²SCAN": 1.14, "HSE06": 1.2, "DD-PBE0": 1.2, "HISS": 1.32, "HSE06, relaxed": 1.19}, "barrier's_range_across_methods": {"eV": 0.18, "percent_of_their_mean": 14}, "repeats": [{"method": "Exact exchange with RPA correlation in our DFT code, on r²SCAN's orbitals, with a screening cutoff of 200 eV and at the same k-point and structures. The program warns of so coarse a mesh, but in one InGaZnO₄ cell a 2×2×2 one moved a level and two barriers of vacancies or H by under 0.01 eV (about 1% of a barrier).", "barrier_eV": 1.23}], "zero-point_change_eV": -0.03, "rates": {"100 °C": {"prefactor_THz": 9.4, "log10_of_the_rate_per_second": {"r²SCAN": -2.5, "HSE06": -3.3, "DD-PBE0": -3.3, "HISS": -4.8, "HSE06, relaxed": -3.1}, "range_in_decades": 2.4}, "250 °C": {"prefactor_THz": 8.7, "log10_of_the_rate_per_second": {"r²SCAN": 1.9, "HSE06": 1.4, "DD-PBE0": 1.3, "HISS": 0.2, "HSE06, relaxed": 1.5}, "range_in_decades": 1.7}, "400 °C": {"prefactor_THz": 8.4, "log10_of_the_rate_per_second": {"r²SCAN": 4.4, "HSE06": 3.9, "DD-PBE0": 3.9, "HISS": 3.1, "HSE06, relaxed": 4.0}, "range_in_decades": 1.3}}}, {"hop": "the spare oxide ion moves on", "the_spare's_place_moves,_whichever_O_takes_it,_by_Å": 7.07, "saddles_on_the_way": 2, "film's_change": {"furthest_move": "O by 2.11 Å", "move_over_0.5_Å": "11 O, 5 In and 1 Zn", "bonds_broken": "11 In–O and 2 Zn–O", "bonds_made": "9 In–O and 3 Zn–O"}, "saddle": {"its_unstable_mode_moves_most": "O", "moving_O's_metals": "Ga at 1.84 Å (4 O), In at 2.27 Å (6 O), In at 2.53 Å (5 O), In at 2.59 Å (6 O)", "atoms_within_3.5_Å_of_the_moving_O_xyz": "O 0.00 0.00 0.00; Ga 0.37 0.69 1.66; In 0.25 -2.17 -0.62; In -2.21 1.20 0.23; In 2.17 0.42 -1.35; O 1.06 -1.08 -2.28; O -1.61 -1.63 -1.51; In -0.81 0.02 -2.69; O 1.09 2.32 1.17; O -1.36 1.18 2.19; O 0.57 -0.79 2.70; O 0.64 1.58 -2.36; O -2.48 0.98 -1.80; In -1.29 -1.86 2.37; In 0.58 3.21 -0.93; O -0.61 -3.22 0.95", "imaginary_wavenumber_cm⁻¹": 121}, "end": {"it_is": "an oxide ion", "its_anions": [{"atom": "O", "its_metals_(and_how_many_O_each_has)": "Zn at 2.08 Å (5 O), In at 2.17 Å (6 O), In at 2.18 Å (6 O), In at 2.28 Å (6 O)", "Bader_charge_e": -1.29}]}, "end_over_the_start_eV": {"r²SCAN": 0.7, "HSE06": 0.76, "DD-PBE0": 0.77, "HISS": 0.77, "HSE06, relaxed": 0.75}, "barrier_eV": {"r²SCAN": 1.26, "HSE06": 1.39, "DD-PBE0": 1.39, "HISS": 1.46, "HSE06, relaxed": 1.41}, "barrier's_range_across_methods": {"eV": 0.2, "percent_of_their_mean": 15}, "zero-point_change_eV": -0.06, "rates": {"100 °C": {"prefactor_THz": 160.0, "log10_of_the_rate_per_second": {"r²SCAN": -2.8, "HSE06": -4.6, "DD-PBE0": -4.6, "HISS": -5.5, "HSE06, relaxed": -4.8}, "range_in_decades": 2.7}, "250 °C": {"prefactor_THz": 140.0, "log10_of_the_rate_per_second": {"r²SCAN": 2.0, "HSE06": 0.7, "DD-PBE0": 0.7, "HISS": 0.1, "HSE06, relaxed": 0.6}, "range_in_decades": 2.0}, "400 °C": {"prefactor_THz": 130.0, "log10_of_the_rate_per_second": {"r²SCAN": 4.7, "HSE06": 3.7, "DD-PBE0": 3.7, "HISS": 3.2, "HSE06, relaxed": 3.6}, "range_in_decades": 1.5}}, "notes": ["Much of the cell rearranges on the way, so its barrier and prefactor may depend strongly on the cell's size."]}], "barriers_of_the_other_hops_that_were_found,_in_r²SCAN_at_the_lower_cutoff_eV": [1.27, 1.55, 2.32], "notes": ["While its hops were searched, it settled 0.12 eV under the first search's lowest form, in r²SCAN, and they start from there.", "In r²SCAN, HSE06, DD-PBE0, HISS and relaxed HSE06, another charge's lowest form lies under the top of every hop that was found, so it may sooner change its charge. Doing so in place may take more."]}, {"charge": "0", "start": {"it_is": "a peroxide ion", "bonds": ["O–O at 1.486 Å"], "its_anions": [{"atom": "O", "its_metals_(and_how_many_O_each_has)": "Ga at 1.86 Å (4 O), In at 2.40 Å (6 O)", "Bader_charge_e": -0.72}, {"atom": "O", "its_metals_(and_how_many_O_each_has)": "Zn at 2.19 Å (5 O), In at 2.20 Å (6 O), In at 2.22 Å (6 O)", "Bader_charge_e": -0.72}]}, "search": "36 relaxations at neighbouring places, 10 NEBs and 11 saddles, some of which may be the same", "hops": [{"hop": "the O–O bond passes to another pair of O", "saddles_on_the_way": 1, "film's_change": {"furthest_move": "O by 1.53 Å", "move_over_0.5_Å": "3 O, 1 In and 1 Ga", "bonds_broken": "2 In–O", "bonds_made": "4 In–O"}, "saddle": {"its_unstable_mode_moves_most": "O", "bonds": ["O–O at 1.981 Å", "O–O at 1.953 Å"], "its_anions": [{"atom": "O", "its_metals_(and_how_many_O_each_has)": "In at 2.23 Å (6 O), In at 2.24 Å (6 O), In at 2.26 Å (5 O), In at 2.41 Å (6 O)", "Bader_charge_e": -1.05}, {"atom": "O", "its_metals_(and_how_many_O_each_has)": "In at 2.18 Å (6 O), Ga at 2.19 Å (5 O), In at 2.60 Å (7 O)", "Bader_charge_e": -0.73}, {"atom": "O", "its_metals_(and_how_many_O_each_has)": "Ga at 1.90 Å (5 O), Zn at 2.22 Å (5 O), In at 2.23 Å (6 O), In at 2.27 Å (7 O)", "Bader_charge_e": -1.07}], "moving_O's_metals": "In at 2.18 Å (6 O), Ga at 2.19 Å (5 O), In at 2.60 Å (7 O)", "atoms_within_3.5_Å_of_the_moving_O_xyz": "O 0.00 0.00 0.00; O -1.23 1.49 0.26; O 1.56 -1.01 -0.68; In 0.08 -0.23 -2.17; Ga -1.88 -0.08 1.12; In 0.80 2.48 0.04; In 2.31 -0.41 1.33; O 0.60 1.84 -1.97; O 1.95 1.62 1.65; O -1.61 -1.56 2.16; O -3.05 -1.04 -0.01; O 0.89 -0.59 3.23; In -1.70 2.50 -1.67", "imaginary_wavenumber_cm⁻¹": 290}, "end": {"it_is": "a peroxide ion", "bonds": ["O–O at 1.516 Å"], "its_anions": [{"atom": "O", "its_metals_(and_how_many_O_each_has)": "In at 2.24 Å (6 O), In at 2.26 Å (6 O), In at 2.52 Å (5 O)", "Bader_charge_e": -0.74}, {"atom": "O", "its_metals_(and_how_many_O_each_has)": "Ga at 2.05 Å (5 O), In at 2.27 Å (6 O), In at 2.49 Å (7 O)", "Bader_charge_e": -0.74}]}, "end_over_the_start_eV": {"r²SCAN": -0.29, "HSE06": -0.17, "DD-PBE0": -0.17, "HISS": -0.09, "HSE06, relaxed": -0.15}, "barrier_eV": {"r²SCAN": 0.76, "HSE06": 1.27, "DD-PBE0": 1.29, "HISS": 1.7, "HSE06, relaxed": 1.26}, "barrier's_range_across_methods": {"eV": 0.95, "percent_of_their_mean": 75}, "repeats": [{"method": "Exact exchange with RPA correlation in our DFT code, on r²SCAN's orbitals, with a screening cutoff of 200 eV and at the same k-point and structures. The program warns of so coarse a mesh, but in one InGaZnO₄ cell a 2×2×2 one moved a level and two barriers of vacancies or H by under 0.01 eV (about 1% of a barrier).", "barrier_eV": 0.88}], "zero-point_change_eV": -0.07, "rates": {"100 °C": {"prefactor_THz": 20.0, "log10_of_the_rate_per_second": {"r²SCAN": 3.1, "HSE06": -3.9, "DD-PBE0": -4.1, "HISS": -9.7, "HSE06, relaxed": -3.7}, "range_in_decades": 12.8}, "250 °C": {"prefactor_THz": 14.0, "log10_of_the_rate_per_second": {"r²SCAN": 5.8, "HSE06": 0.9, "DD-PBE0": 0.7, "HISS": -3.3, "HSE06, relaxed": 1.0}, "range_in_decades": 9.1}, "400 °C": {"prefactor_THz": 12.0, "log10_of_the_rate_per_second": {"r²SCAN": 7.4, "HSE06": 3.6, "DD-PBE0": 3.4, "HISS": 0.3, "HSE06, relaxed": 3.6}, "range_in_decades": 7.1}}}], "barriers_of_the_other_hops_that_were_found,_in_r²SCAN_at_the_lower_cutoff_eV": [1.21, 1.23, 1.28, 1.32, 1.95, 2.05], "notes": ["r²SCAN's search also met a minimum 0.29 eV under the start, with the defect 2.5 Å away and 5 of the atoms moved by over 0.5 Å.", "In r²SCAN, HSE06, DD-PBE0, HISS and relaxed HSE06, another charge's lowest form lies under the top of every hop that was found, so it may sooner change its charge in a film that has free electrons. Doing so in place may take more."]}], "note_on_the_runs": "A run of rough relaxations has up to four, with the time of all and the steps of the longest.", "run_times": ["rough r²SCAN relaxations of a search, in our DFT code, 22 runs (178 atoms): 357 to 2,560 s each on 4 vCPUs (AMD EPYC, AMD EPYC 9755, Intel Xeon).", "rough r²SCAN bands, with their saddles and descents, in our DFT code, 51 runs (178 atoms): 491 to 8,149 s each on 4 vCPUs (AMD EPYC, AMD EPYC 9755, Intel Xeon).", "r²SCAN saddle search and single point, in our DFT code, 3 runs (178 atoms): 312 to 553 s each on 8 vCPUs (AMD EPYC, AMD EPYC 9755, Intel Xeon).", "single points in HSE06, DD-PBE0, HISS, with the search for lower states, in our DFT code, 6 runs (178 atoms): 40 to 68 s each on one H100.", "HSE06 saddle search and single point, in our DFT code, 3 runs (178 atoms): 30 to 49 s each on one H100.", "r²SCAN relaxation and single point, in our DFT code, 3 runs (178 atoms): 245 to 484 s each on 8 vCPUs (AMD EPYC, AMD EPYC 9755).", "HSE06 relaxation and single point, in our DFT code, 3 runs (178 atoms): 28 to 46 s each on one H100.", "the whole cell's rough r²SCAN force constants, by finite differences, in our DFT code, 7 runs (178 atoms): 196 to 268 s each on one H100.", "single point with r²SCAN, then the RPA, in our DFT code, 4 runs (178 atoms): 368 to 378 s each on one H100.", "single points in r²SCAN, HSE06, DD-PBE0, HISS, with the search for lower states, in our DFT code, 3 runs (178 atoms): 42 to 44 s each on one H100."]}